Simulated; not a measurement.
{"material": "amorphous Sr₄₂Si₃₇Al₂₁ oxynitride with 37% N", "family": "silicate, aluminate and oxynitride glasses", "design": {"Al": 21, "Mg": 0, "Sr": 42, "La": 0, "Y": 0, "Sc": 0, "Ta": 0, "Ti": 0, "nitrogen": 37}, "nominal_atomic_percent": {"Sr": 18.71, "Si": 16.48, "Al": 9.36, "O": 34.93, "N": 20.52}, "method": "One small cell of this glass, which a learned potential quenched from the melt. r²SCAN in the DFT code relaxed the atoms without spin, in a cell whose volume the potential had set, and HSE06 was run on the result. A gap lies between a cell's highest filled and lowest empty levels at Γ, so tail and defect states count. The formation energy is from the elements' crystals and O₂ and N₂ molecules, with no correction. The quench is many orders of magnitude faster than any real melt's, and the glass has no hydrogen or pores, so a deposited film may be denser or lighter. This composition may crystallise, unmix or lose nitrogen when it is really melted.", "check_against_measurements": "None of these values has been checked against measurements.", "atoms_in_the_cell": {"Al": 8, "N": 16, "O": 29, "Si": 13, "Sr": 15}, "shows_crystalline_order": false, "formation_energy_ev_per_atom": -2.43, "r2scan_gap_ev": 2.536, "hse06_gap_ev": 3.395, "relaxation": {"converged": true, "steps": 12, "energy_change_ev": -0.174, "largest_force_left_ev_per_angstrom": 0.04}, "structure_from_the_learned_potential": {"cubic_cell_side_angstrom": 10.574, "positions_angstrom": {"Al": [[8.217, 5.585, 6.536], [1.187, 3.023, 10.011], [2.522, 3.068, 4.259], [10.315, 2.846, 2.443], [4.331, 3.46, 7.706], [10.507, 6.478, 8.338], [2.145, 5.381, 8.869], [7.652, 4.203, 3.815]], "N": [[3.501, 1.652, 7.876], [9.964, 6.381, 6.533], [7.92, 2.961, 9.943], [8.5, 8.76, 7.06], [8.203, 3.823, 7.041], [10.392, 3.235, 0.668], [1.684, 7.151, 8.773], [4.141, 2.862, 3.202], [3.382, 9.085, 3.798], [6.878, 2.691, 4.652], [4.606, 0.766, 5.189], [5.739, 3.829, 8.715], [0.796, 8.952, 6.794], [4.245, 3.186, 5.857], [9.199, 7.15, 9.421], [7.146, 1.534, 7.488]], "O": [[2.394, 9.851, 8.892], [4.509, 0.501, 10.202], [1.398, 2.628, 2.944], [2.425, 4.272, 10.198], [2.012, 1.742, 5.487], [5.512, 0.005, 2.803], [0.568, 10.106, 1.811], [3.398, 4.992, 7.739], [4.849, 5.321, 0.697], [9.318, 0.646, 0.071], [1.887, 4.656, 4.72], [1.987, 7.037, 2.533], [3.72, 8.466, 1.127], [9.794, 8.407, 4.64], [8.435, 9.596, 2.013], [7.168, 6.47, 7.625], [0.51, 4.781, 8.581], [10.493, 2.213, 8.908], [9.215, 1.596, 5.697], [5.998, 9.081, 4.902], [6.624, 4.685, 2.451], [9.442, 1.318, 2.639], [9.332, 4.106, 3.224], [4.601, 6.623, 2.999], [7.745, 5.639, 4.83], [2.193, 1.558, 10.279], [3.594, 8.19, 7.145], [6.787, 7.061, 1.482], [6.686, 8.477, 9.101]], "Si": [[5.125, 2.461, 4.536], [7.985, 7.757, 8.374], [2.13, 8.517, 7.799], [9.912, 8.132, 6.288], [3.414, 7.874, 2.606], [9.411, 2.287, 10.217], [3.504, 1.619, 6.198], [4.815, 9.941, 4.16], [7.827, 2.379, 6.166], [9.616, 0.048, 1.599], [3.187, 0.72, 9.269], [5.706, 5.945, 1.892], [7.203, 3.066, 8.377]], "Sr": [[5.577, 2.886, 0.462], [3.095, 0.707, 1.885], [0.114, 6.096, 4.057], [6.175, 9.391, 0.695], [8.599, 5.269, 0.407], [5.174, 6.368, 9.041], [1.032, 10.124, 4.456], [5.8, 9.888, 7.275], [0.216, 3.437, 6.599], [3.641, 6.19, 5.581], [1.306, 8.332, 0.346], [2.772, 4.735, 1.902], [7.576, 7.769, 3.723], [7.771, 0.335, 4.069], [9.605, 0.182, 7.903]]}}, "structure_relaxed_by_dft": {"cubic_cell_side_angstrom": 10.574, "positions_angstrom": {"Al": [[8.232, 5.552, 6.568], [1.131, 3.134, 9.935], [2.564, 3.112, 4.257], [10.314, 2.897, 2.42], [4.332, 3.46, 7.661], [10.543, 6.396, 8.383], [2.228, 5.366, 8.881], [7.632, 4.229, 3.828]], "N": [[3.454, 1.669, 7.856], [9.991, 6.33, 6.582], [7.874, 2.878, 9.945], [8.525, 8.7, 7.082], [8.208, 3.79, 7.068], [10.345, 3.284, 0.635], [1.708, 7.115, 8.784], [4.139, 2.853, 3.165], [3.372, 9.051, 3.818], [6.867, 2.709, 4.647], [4.61, 0.761, 5.163], [5.723, 3.823, 8.695], [0.823, 8.913, 6.814], [4.208, 3.177, 5.817], [9.238, 7.089, 9.453], [7.097, 1.504, 7.452]], "O": [[2.384, 9.843, 8.92], [4.439, 0.566, 10.217], [1.4, 2.757, 2.929], [2.51, 4.257, 10.216], [2.016, 1.721, 5.415], [5.467, 10.563, 2.773], [0.584, 10.101, 1.858], [3.437, 5.018, 7.702], [4.899, 5.369, 0.678], [9.389, 0.628, 0.075], [1.974, 4.718, 4.716], [1.951, 7.046, 2.506], [3.702, 8.473, 1.131], [9.848, 8.341, 4.671], [8.454, 9.627, 2.042], [7.202, 6.431, 7.686], [0.601, 4.69, 8.655], [10.434, 2.219, 8.871], [9.196, 1.579, 5.69], [6.007, 9.084, 4.871], [6.632, 4.737, 2.458], [9.456, 1.365, 2.618], [9.315, 4.146, 3.217], [4.542, 6.6, 2.985], [7.729, 5.647, 4.867], [2.098, 1.603, 10.233], [3.642, 8.216, 7.186], [6.759, 7.14, 1.546], [6.723, 8.467, 9.135]], "Si": [[5.122, 2.465, 4.513], [8.015, 7.727, 8.417], [2.162, 8.502, 7.823], [9.937, 8.08, 6.321], [3.38, 7.879, 2.597], [9.405, 2.267, 10.2], [3.493, 1.613, 6.173], [4.806, 9.928, 4.141], [7.82, 2.366, 6.171], [9.644, 0.065, 1.625], [3.118, 0.755, 9.267], [5.708, 5.988, 1.912], [7.165, 3.01, 8.374]], "Sr": [[5.498, 2.916, 0.433], [3.034, 0.753, 1.864], [0.159, 6.063, 4.086], [6.12, 9.421, 0.684], [8.509, 5.21, 0.38], [5.197, 6.354, 9.015], [1.069, 10.045, 4.495], [5.822, 9.855, 7.253], [0.217, 3.399, 6.616], [3.71, 6.237, 5.575], [1.283, 8.359, 0.331], [2.803, 4.76, 1.913], [7.627, 7.793, 3.766], [7.723, 0.392, 4.0], [9.562, 0.162, 7.894]]}}, "run_times": ["a learned potential's quench at 7 K/ps in LAMMPS, 4 melts to a run, 4 runs (399 to 402 atoms): 4,358 to 4,685 s each on 4 vCPUs (AMD EPYC).", "a learned potential's quench of 6 small cells in LAMMPS (81 atoms): 275 s on 4 vCPUs (AMD EPYC).", "r²SCAN relaxation, 6 runs (78 to 81 atoms): 32 to 130 s each on 16 vCPUs (AMD EPYC).", "r²SCAN single point, 6 runs (78 to 81 atoms): 7 to 10 s each on 16 vCPUs (AMD EPYC, Intel Xeon).", "HSE06 single point, 6 runs (78 to 81 atoms): 16 to 53 s each on 16 vCPUs (AMD EPYC, Intel Xeon)."]}